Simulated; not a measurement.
{"series": "Wet etching by H₃O⁺ (hydrolysis), with 3 further water molecules: GaCl₂(H₂O) bound to an element of group V", "what_changes": "the group that leaves", "about": "These values are gathered from the members' own records, and the series may have further members that aren't given here. A pair of members is compared in the methods that have both. The methods disagree on it if two put it in opposite orders, each by more than any stated margin, and it's otherwise too close to tell if one is within that margin. Signs are counted likewise. A percentage is null where the mean size is within the margin. Agreement between methods doesn't show that they're right.", "quantities": [{"quantity": "the free-energy barrier at 25 °C, in kJ/mol, as the largest rise from the separate reactants, their complex or an intermediate", "methods_and_checks": ["Each cluster is a free molecule, whose name gives the bond that breaks after a dash, or as atoms 1 and 2 of its SMILES, and one step's rate isn't a film's etch rate. The functionals' values are def2-TZVPD single points by PySCF 2.15.1, in SMD water unless another continuum is named, on B3LYP-D4's structures, which a learned potential proposed, and with B3LYP-D4's vibrations. Any CCSD(T) is Psi4 1.11's DLPNO, with MP2's correction to the basis limit and ωB97M-V's solvation. The separate reactants are the cluster alone, and the etchant with its waters, each at 1 mol/L but for water, which is pure. Every method's barrier is along the path whose top is the lowest found by ωB97M-V, though it may start from a minimum beside that path, and every method's highest free energy is on that same path, which needn't be the lowest by the other methods. These calculations missed their check against measurements. ωB97M-V's barriers are 13 kJ/mol (17%) off on average for molecules in water, and order 49 of 53 clearly different pairs rightly, but its differences are about as far off as the measured ones are large. Against films' etch rates it's 27 kJ/mol (30%) off for Si, Ge and their compounds, and 44 (54%) too low for metals' oxides. It orders only 24 of 35 clear pairs of films rightly, and wrongly makes nitride faster than silica in dilute HF, and Ge slower than Si in H₂O₂.", "A metal starts with at most four neighbours here, fewer than it has in many solids, and so may react far more easily than its film. Its levels include its uptake of water, which is taken to be fast, so they aren't like for like with a nonmetal's. It can take up only the case's own few waters, which it shares with any second metal, so it may still have too few.", "Water's own path also runs in such a bath, so a barrier above water's doesn't mean that this etchant slows the step."], "members": [{"member": "GaCl₂(H₂O)–NH₂", "note": "Hydrolysis. The cluster's form has NH₃(Ga) and OH(Ga) in place of the named form's NH₂(Ga) and OH₂(Ga), since none was found that is clearly lower by ωB97M-V.", "ωB97M-V": 57.4, "PBE0-D3(BJ)": 59.7, "r²SCAN-D4": 57.3, "LC-ωPBE-D3(BJ)": 64.2, "ωB97M-V in C-PCM": 55.2}, {"member": "GaCl₂(H₂O)–PH₂", "note": "Hydrolysis.", "ωB97M-V": 62.8, "PBE0-D3(BJ)": 44.5, "r²SCAN-D4": 43.3, "LC-ωPBE-D3(BJ)": 47.1, "ωB97M-V in C-PCM": 57.4}, {"member": "GaCl₂(H₂O)–AsH₂", "note": "Hydrolysis.", "ωB97M-V": 66.6, "PBE0-D3(BJ)": 50.5, "r²SCAN-D4": 49.8, "LC-ωPBE-D3(BJ)": 51.1, "ωB97M-V in C-PCM": 75.8}, {"member": "GaCl₂(H₂O)–SbH₂", "note": "Hydrolysis. Its record lists a doubt.", "ωB97M-V": 90.8, "PBE0-D3(BJ)": 78.0, "r²SCAN-D4": 78.1, "LC-ωPBE-D3(BJ)": 73.8, "ωB97M-V in C-PCM": 102.7}], "agreement": {"margin": 4.0, "all methods": {"on_each_member's_sign": {"agree": 4, "disagree": 0}, "on_each_pair's_order": {"agree": 3, "disagree": 2, "too_close_to_tell": 1}}, "PBE0-D3(BJ) against ωB97M-V": {"on_each_member's_sign": {"agree": 4, "disagree": 0}, "on_each_pair's_order": {"agree": 3, "disagree": 2, "too_close_to_tell": 1}, "mean_difference": -11.2, "mean_absolute_difference_as_percent_of_the_mean_size": 17.8, "mean_absolute_difference_in_changes_between_members_as_percent_of_their_mean_size": 62.6}, "r²SCAN-D4 against ωB97M-V": {"on_each_member's_sign": {"agree": 4, "disagree": 0}, "on_each_pair's_order": {"agree": 3, "disagree": 2, "too_close_to_tell": 1}, "mean_difference": -12.3, "mean_absolute_difference_as_percent_of_the_mean_size": 17.7, "mean_absolute_difference_in_changes_between_members_as_percent_of_their_mean_size": 59.9}, "LC-ωPBE-D3(BJ) against ωB97M-V": {"on_each_member's_sign": {"agree": 4, "disagree": 0}, "on_each_pair's_order": {"agree": 3, "disagree": 2, "too_close_to_tell": 1}, "mean_difference": -10.3, "mean_absolute_difference_as_percent_of_the_mean_size": 19.8, "mean_absolute_difference_in_changes_between_members_as_percent_of_their_mean_size": 68.8}, "ωB97M-V in C-PCM against ωB97M-V": {"on_each_member's_sign": {"agree": 4, "disagree": 0}, "on_each_pair's_order": {"agree": 4, "disagree": 0, "too_close_to_tell": 2}, "mean_difference": 3.38, "mean_absolute_difference_as_percent_of_the_mean_size": 10.3, "mean_absolute_difference_in_changes_between_members_as_percent_of_their_mean_size": 60.9}}}, {"quantity": "the path's highest free energy above the separate reactants at 25 °C, in kJ/mol", "methods_and_checks": ["Each cluster is a free molecule, whose name gives the bond that breaks after a dash, or as atoms 1 and 2 of its SMILES, and one step's rate isn't a film's etch rate. The functionals' values are def2-TZVPD single points by PySCF 2.15.1, in SMD water unless another continuum is named, on B3LYP-D4's structures, which a learned potential proposed, and with B3LYP-D4's vibrations. Any CCSD(T) is Psi4 1.11's DLPNO, with MP2's correction to the basis limit and ωB97M-V's solvation. The separate reactants are the cluster alone, and the etchant with its waters, each at 1 mol/L but for water, which is pure. Every method's barrier is along the path whose top is the lowest found by ωB97M-V, though it may start from a minimum beside that path, and every method's highest free energy is on that same path, which needn't be the lowest by the other methods. These calculations missed their check against measurements. ωB97M-V's barriers are 13 kJ/mol (17%) off on average for molecules in water, and order 49 of 53 clearly different pairs rightly, but its differences are about as far off as the measured ones are large. Against films' etch rates it's 27 kJ/mol (30%) off for Si, Ge and their compounds, and 44 (54%) too low for metals' oxides. It orders only 24 of 35 clear pairs of films rightly, and wrongly makes nitride faster than silica in dilute HF, and Ge slower than Si in H₂O₂.", "A metal starts with at most four neighbours here, fewer than it has in many solids, and so may react far more easily than its film. Its levels include its uptake of water, which is taken to be fast, so they aren't like for like with a nonmetal's. It can take up only the case's own few waters, which it shares with any second metal, so it may still have too few.", "Water's own path also runs in such a bath, so a barrier above water's doesn't mean that this etchant slows the step."], "members": [{"member": "GaCl₂(H₂O)–NH₂", "ωB97M-V": 57.4, "PBE0-D3(BJ)": 59.7, "r²SCAN-D4": 57.3, "LC-ωPBE-D3(BJ)": 64.2, "ωB97M-V in C-PCM": 54.7}, {"member": "GaCl₂(H₂O)–PH₂", "ωB97M-V": 62.8, "PBE0-D3(BJ)": 44.5, "r²SCAN-D4": 43.3, "LC-ωPBE-D3(BJ)": 47.1, "ωB97M-V in C-PCM": 57.4}, {"member": "GaCl₂(H₂O)–AsH₂", "ωB97M-V": 66.6, "PBE0-D3(BJ)": 50.5, "r²SCAN-D4": 49.8, "LC-ωPBE-D3(BJ)": 51.1, "ωB97M-V in C-PCM": 75.8}, {"member": "GaCl₂(H₂O)–SbH₂", "ωB97M-V": 90.8, "PBE0-D3(BJ)": 78.0, "r²SCAN-D4": 78.1, "LC-ωPBE-D3(BJ)": 73.8, "ωB97M-V in C-PCM": 102.7}], "agreement": {"margin": 4.0, "all methods": {"on_each_member's_sign": {"agree": 4, "disagree": 0}, "on_each_pair's_order": {"agree": 3, "disagree": 2, "too_close_to_tell": 1}}, "PBE0-D3(BJ) against ωB97M-V": {"on_each_member's_sign": {"agree": 4, "disagree": 0}, "on_each_pair's_order": {"agree": 3, "disagree": 2, "too_close_to_tell": 1}, "mean_difference": -11.2, "mean_absolute_difference_as_percent_of_the_mean_size": 17.8, "mean_absolute_difference_in_changes_between_members_as_percent_of_their_mean_size": 62.6}, "r²SCAN-D4 against ωB97M-V": {"on_each_member's_sign": {"agree": 4, "disagree": 0}, "on_each_pair's_order": {"agree": 3, "disagree": 2, "too_close_to_tell": 1}, "mean_difference": -12.3, "mean_absolute_difference_as_percent_of_the_mean_size": 17.7, "mean_absolute_difference_in_changes_between_members_as_percent_of_their_mean_size": 59.9}, "LC-ωPBE-D3(BJ) against ωB97M-V": {"on_each_member's_sign": {"agree": 4, "disagree": 0}, "on_each_pair's_order": {"agree": 3, "disagree": 2, "too_close_to_tell": 1}, "mean_difference": -10.3, "mean_absolute_difference_as_percent_of_the_mean_size": 19.8, "mean_absolute_difference_in_changes_between_members_as_percent_of_their_mean_size": 68.8}, "ωB97M-V in C-PCM against ωB97M-V": {"on_each_member's_sign": {"agree": 4, "disagree": 0}, "on_each_pair's_order": {"agree": 4, "disagree": 0, "too_close_to_tell": 2}, "mean_difference": 3.25, "mean_absolute_difference_as_percent_of_the_mean_size": 10.5, "mean_absolute_difference_in_changes_between_members_as_percent_of_their_mean_size": 61.3}}}]}